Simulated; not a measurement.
{"formula": "Rb3NaIrO4", "space_group": "C2/c", "property": "effective masses", "method": {"name": "r²SCAN without spin–orbit coupling or phonons, as the bare bands' conductivity masses, averaged over each edge's carriers at 300 K", "program": "The DFT code and BoltzTraP2 26.3.1"}, "notes": ["A carrier's mass is the harmonic mean over directions.", "The distance to the next band is the least at one k-point, among the states within 0.1 eV of the edge.", "Spin–orbit coupling on its heavy atoms can change the masses markedly.", "The moments are held in their order, which a real crystal may have lost at 300 K. Another order, even of nearly the same energy, can halve or double a heavy mass.", "Values are capped at 50 mₑ. A heavier mass is only rough, and the interpolation's noise can make it far too light.", "Coordinates of k are in the reciprocal axes of the conventional cell.", "The remaining notes are on the crystal's structure and ground state.", "With spin–orbit coupling a gap in r²SCAN is usually too narrow, so it needn't be nearer the real one than the gap without.", "The magnetic orders were compared without spin–orbit coupling, which is strong on Ir, and can change which is lowest.", "r²SCAN can choose the wrong magnetic order, or give one to a crystal that really has none."], "caution": "Some of these results are doubtful; see the notes after them.", "values": {"electron_mass_mₑ": 30, "electron_masses_by_direction_mₑ": {"at 12° from the normal to the bc plane": 24, "along b": 26, "at 12° from c": 47}, "electron_density_of_states_mass_mₑ": 14, "effective_density_of_conduction_states_at_300_K_per_cm3": 1.2e+21, "conduction_bottom_at": "zone-boundary point k = (0.5, 0.5, −0.5)", "distance_to_the_next_conduction_band_of_its_spin_eV": 0.0, "hole_mass_mₑ": "over 50", "hole_masses_by_direction_mₑ": {"at 17° from the normal to the bc plane": "over 50", "along b": "over 50", "at 17° from c": "over 50"}, "hole_density_of_states_mass_mₑ": 20, "effective_density_of_valence_states_at_300_K_per_cm3": 2.3e+21, "valence_top_at": "zone-boundary point k = (1, 0, −0.5)", "distance_to_the_next_valence_band_of_its_spin_eV": 0.45}, "structure": {"cell": {"a": 10.352, "b": 10.65, "c": 6.807, "beta": 94.34}, "sites": [["Rb", "4e", 0, 0.0991, 0.25], ["Rb", "8f", 0.1599, 0.4302, 0.407], ["Na", "4e", 0, 0.7789, 0.25], ["Ir", "4c", 0.25, 0.25, 0], ["O", "8f", 0.0844, 0.3271, 0.0198], ["O", "8f", 0.1647, 0.103, 0.8929]], "relaxed_in": "r²SCAN", "starting_structure": "a guess, made by putting other elements into another crystal's structure, and relaxing or resizing it with learned potentials"}, "ground_state": {"method": "r²SCAN", "program": "dft", "energy_above_hull_meV_per_atom": 2, "magnetic_order": "antiferromagnetic"}, "notes_on_the_results": {"notes": ["Holes, whose edge lies at the zone-boundary point k = (1, 0, −0.5): 51 mₑ at 17° from the normal to the bc plane, 150 along b and 440 at 17° from c, with a harmonic mean of 100. Their density-of-states mass, with all bands and valleys, is 20.1 mₑ. At the edge's own wavevector, the next band of its spin lies 0.50 eV lower. Among the states within 0.1 eV of the edge, that vertical distance falls to about 0.45 eV.", "The gap of these bands, 1.19 eV, is well under HSE06's, 2.51, so their edges may be other states than the real ones, or have other shapes.", "The remaining notes are on the crystal's structure and ground state.", "Without a U, the gap in r²SCAN of a compound with moments on an open d shell can be several times too narrow."], "on_the_method": {"known_error": "We have no test on magnets or on bands as narrow as its electrons' and holes', whose masses depend strongly on the functional, and whose real carriers often hop as small polarons."}}, "run_times": {"this_property": ["r²SCAN single point with band energies, 4 runs (18 atoms, 120 k-points, spin-polarised): from 36 s (bands at 74 k-points) to 99 s (bands at 320 k-points) on 16 vCPUs, summing to 4.0 min.", "BoltzTraP2, band interpolation and Boltzmann transport (18 atoms, 10 bands, 183 irreducible k-points): 4 s on 4 vCPUs (AMD EPYC).", "Together these used 64 vCPU-minutes."]}}